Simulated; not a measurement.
{"material": "Pnma NiSi(001) on Pnma MoO₃(100)", "family": "metals on semiconductors and insulators", "design": {"substrate": "MoO3", "film": "NiSi", "fit": 1}, "method": "One abrupt interface between two stoichiometric slabs in vacuum, at 0 K, with the film strained to the substrate. Indices are on the axes of each space group's standard setting. Each crystal was relaxed beforehand in r²SCAN+rVV10 in VASP. The learned potential PET-MAD ranked its faces and endings, and with D3 chose the arrangement, and but for magnetic metals and some other magnets set the film's thinning and inner displacements and each slab's far face, which DFT holds as they are. r²SCAN+rVV10 in our DFT code (PAW, 480 eV, dipole correction) relaxed up to 6 Å on each side of the interface, and the same atoms of each slab alone, for up to three pairs of endings. The values are those of the pair with the highest work of separation less the cost of its two cuts, which is the potential's less what the bare slabs gain in DFT. Band edges are those of the unstrained bulk crystals in HSE06, plus any spin–orbit shift from r²SCAN in VASP, lined up by the atoms' potentials in each slab's middle, and followed to the interface along any field there.", "check_against_measurements": {"summary": "The barriers were compared with published measurements on 249 pairs, whatever face was measured and with a pair's two barriers related by its measured gap, and were 0.45 eV off for electrons and 0.53 for holes (root mean square), with the largest misses on wide gaps. Their differences between two substrates under one metal beat predicting none, though for electrons only narrowly without the gaps of over 5 eV, but those between two metals on one substrate didn't: they were 0.44 eV off against 0.38, though 70% of those measured at 0.2 eV or more had the right sign. The works were compared with those of 62 pairs, mostly from liquid drops on ceramics or glass and then raised by 28% (the median by which the solid metals' calculated surface energies exceed their liquids' measured surface tensions), and were 0.76 J/m² too high on average, most of all on nitrides, SiC and diamond, and their differences were worse than predicting none (1.04 against 0.54 J/m²). The dipole is unchecked. Where two metals' barriers were calculated to differ by 0.65 eV or more, the measured difference was typically a third of that, so a ranking of metals is the calculation's, and may not hold in real contacts. The 25 electron barriers that were calculated at 0.6 eV or less, with 1.5 eV or more for holes, were 0.5 eV too low on average. About a fifth of the library was added after this comparison: most of its magnets, ordered alloys and semimetals, every crystal of over 24 atoms, and those with Pr, Nd or a noble gas. Eleven electron barriers with those metals, seven of them Cr's, were then 0.77 eV off, or 0.43 without Cr on BN, which was 2.2 eV too low. Three more were stopped unfinished.", "properties": {"electron barrier": {"bar": "missed, with an error in a change of substrate of 0.63 eV, against a bar of 0.40 and 1.31 for predicting no change", "least_change_taken_as_resolved": "0.65 eV"}, "hole barrier": {"bar": "missed, with an error in a change of substrate of 0.80 eV, against a bar of 0.40 and 1.71 for predicting no change", "least_change_taken_as_resolved": "0.8 eV"}}, "failed": {"a barrier's change between two metals on one substrate": "an error of 0.44 eV, against a bar of 0.40 and 0.38 for predicting no change", "work of separation": "an error in a change of 1.04 J/m², against a bar of 0.45 and 0.54 for predicting no change"}}, "known_limit": "Against measurements of liquid metals on crystals with a gap, this method's works of separation did worse than predicting no change. They are those of ideal, clean faces, and can be many times the measured ones, above all on diamond, SiC and nitrides.", "warnings": ["Nothing tests how far the two crystals would react in time, or whether this interface could be grown. Other faces, endings or oxygen contents can give very different values."], "caution": "Some of these results are doubtful; see the notes after them.", "substrate": {"formula": "MoO3", "space_group": "Pnma", "lattice_lengths_A": [13.616, 3.687, 3.901], "face": "(100)", "cells_in_the_ending": 1, "outer_planes_before_relaxing": "O, MoO at 1.8 Å, O at 2.2 Å", "on_the_relaxed_bare_face": "each element's outermost atom lies at a depth of 0.0 Å for O and 1.7 Å for Mo", "hse06_gap_eV": 3.2, "r2scan_rvv10_gap_without_spin_orbit_coupling_eV": 2.25, "spin_orbit_coupling_included": true, "bare_ionisation_energy_eV": 9.53, "bare_electron_affinity_eV": 6.33}, "film": {"formula": "NiSi", "space_group": "Pnma", "lattice_lengths_A": [5.109, 3.329, 5.567], "face": "(001)", "cells_in_the_ending": 1, "outer_planes_before_relaxing": "Si, Ni at 0.6 Å, Ni at 1.3 Å, Si at 1.9 Å", "on_the_relaxed_bare_face": "each element's outermost atom lies at a depth of 0.0 Å for Si and 0.6 Å for Ni", "note": "The lattice lengths are the unstrained crystal's, and the bare levels the strained film's.", "bare_work_function_eV": 4.58}, "fit": "5 cells of NiSi(001) on 6 of MoO₃(100), with [120] along [012], in 86.3 Å² and 244 atoms; the film is strained by +3.1% and −1.6% in the plane and −0.6% along its normal", "values": {"electron_barrier_eV": 0.27, "hole_barrier_eV": 2.93, "work_of_separation_J_per_m2": 1.54, "shortest_distance_across_A": 1.62, "interface_dipole_eV": -2.02}, "standard_errors": {"electron_barrier_eV": 0.2, "hole_barrier_eV": 0.2, "interface_dipole_eV": 0.2}, "definitions": {"electron_barrier_eV": "The substrate's conduction edge less the Fermi level.", "hole_barrier_eV": "The Fermi level less the substrate's valence edge.", "work_of_separation_J_per_m2": "The energy to part the interface into two relaxed slabs, with the film still strained.", "shortest_distance_across_A": "The shortest distance between an atom of the substrate and one of the film.", "interface_dipole_eV": "How far joining raises the film's levels against the substrate's, from where a common vacuum level puts them.", "standard_errors": "Rough allowances for tied endings, a field in a slab, charge in r²SCAN's bands or a semimetal's gap on the k-mesh. They aren't statistical, and leave out the method's own error."}, "search": ["the learned potential PET-MAD, with D3's dispersion, relaxed 32 placings, and has a work of separation of 1.66 J/m² for this one", "MoO₃ ends, before relaxing and in one cell of its face, in O, MoO at 1.8 Å, O at 2.2 Å", "NiSi ends, before relaxing and in one cell of its face, in Si, Ni at 0.6 Å, Ni at 1.3 Å, Si at 1.9 Å"], "other_endings": [], "bonding": "shortest distance across 1.62 Å (Si–O, the film's atom first); contacts within 1.17 times their covalent radii and 0.7 Å of both atoms' shortest: Si–O 4.6 per nm² at 1.62–1.65 Å, Ni–O 2.3 per nm² at 1.94–2.08 Å", "structure": {"cell_A": [[3.687, 7.803, 0.0], [-7.374, 7.803, 0.0], [0.0, 0.0, 48.0]], "symbols": "O Mo O O O O Mo O O Mo O O O O Mo O O Mo O O O O Mo O O Mo O O O O Mo O O Mo O O O O Mo O O Mo O O O O Mo O O Mo O O O O Mo O O Mo O O O O Mo O O Mo O O O O Mo O O Mo O O O O Mo O O Mo O O O O Mo O O Mo O O O O Mo O O Mo O O O O Mo O O Mo O O O O Mo O O Mo O O O O Mo O O Mo O O O O Mo O O Mo O O O O Mo O O Mo O O O O Mo O Si Ni Ni Si Si Ni Ni Si Si Ni Ni Si Si Ni Ni Si Si Ni Ni Si Si Ni Ni Si Si Ni Ni Si Si Ni Ni Si Si Ni Ni Si Si Ni Ni Si Si Ni Ni Si Si Ni Ni Si Si Ni Ni Si Si Ni Ni Si Si Ni Ni Si Si Ni Ni Si Si Ni Ni Si Si Ni Ni Si Si Ni Ni Si Si Ni Ni Si Si Ni Ni Si Si Ni Ni Si Si Ni Ni Si Si Ni Ni Si Si Ni Ni Si", "substrate_atoms": 144, "positions_from_the_learned_potential_A": [[-2.77, 4.01, 7.05], [-2.77, 4.18, 8.71], [-2.77, 5.92, 8.93], [-0.93, 3.89, 9.25], [-2.77, 7.8, 11.09], [-0.93, 5.78, 11.39], [-0.92, 7.51, 11.62], [-0.92, 7.67, 13.28], [-2.77, 5.72, 13.88], [-2.77, 5.55, 15.54], [-2.77, 7.72, 15.76], [-0.92, 5.85, 16.07], [-2.77, 5.85, 17.89], [-0.92, 3.98, 18.2], [-0.92, 6.15, 18.42], [-0.92, 5.99, 20.09], [-2.77, 4.04, 20.68], [-2.77, 4.19, 22.33], [-2.77, 5.93, 22.61], [-0.96, 3.95, 22.95], [-2.81, 7.76, 25.0], [-0.9, 5.82, 25.15], [-0.87, 7.55, 25.08], [-0.48, 7.86, 26.91], [-2.77, 7.92, 7.05], [-2.77, 8.09, 8.71], [-2.77, 9.82, 8.93], [-0.93, 7.79, 9.25], [-2.77, 11.71, 11.09], [-0.93, 9.68, 11.39], [-0.92, 11.41, 11.62], [-0.92, 11.57, 13.28], [-2.77, 9.62, 13.88], [-2.77, 9.45, 15.54], [-2.77, 11.62, 15.76], [-0.92, 9.75, 16.07], [-2.77, 9.75, 17.89], [-0.92, 7.89, 18.2], [-0.92, 10.05, 18.42], [-0.92, 9.89, 20.09], [-2.77, 7.94, 20.68], [-2.78, 8.08, 22.33], [-2.75, 9.83, 22.59], [-0.93, 7.81, 23.02], [-2.85, 11.73, 24.67], [-0.97, 9.7, 25.04], [-0.99, 11.43, 25.12], [-1.46, 11.6, 26.93], [-2.77, 11.82, 7.05], [-2.77, 11.99, 8.71], [-2.77, 13.72, 8.93], [-0.93, 11.69, 9.25], [-6.46, 7.8, 11.09], [-4.61, 5.78, 11.39], [-4.61, 7.51, 11.62], [-4.61, 7.67, 13.28], [-2.77, 13.52, 13.88], [-2.77, 13.36, 15.54], [-6.45, 7.72, 15.76], [-4.61, 5.85, 16.07], [-2.77, 13.66, 17.89], [-0.92, 11.79, 18.2], [-4.61, 6.15, 18.42], [-4.61, 5.99, 20.09], [-2.77, 11.84, 20.68], [-2.77, 11.99, 22.34], [-2.75, 13.73, 22.57], [-0.91, 11.7, 23.01], [-6.39, 7.81, 24.65], [-4.63, 5.71, 25.06], [-4.63, 7.44, 25.35], [-4.87, 7.42, 27.06], [-6.45, 7.92, 7.05], [-6.45, 8.09, 8.71], [0.92, 2.02, 8.93], [-4.61, 7.79, 9.25], [0.92, 3.9, 11.09], [-4.61, 9.68, 11.39], [-4.61, 11.41, 11.62], [-4.61, 11.57, 13.28], [-6.45, 9.62, 13.88], [-6.45, 9.45, 15.54], [0.92, 3.82, 15.76], [-4.61, 9.75, 16.07], [0.92, 1.95, 17.89], [-4.61, 7.89, 18.2], [-4.61, 10.05, 18.42], [-4.61, 9.89, 20.09], [-6.45, 7.94, 20.68], [-6.41, 8.11, 22.34], [0.91, 2.05, 22.57], [-4.58, 7.82, 22.88], [0.92, 3.99, 24.62], [-4.63, 9.65, 25.11], [-4.66, 11.37, 25.05], [-4.91, 11.53, 26.89], [0.92, 4.01, 7.05], [0.92, 4.18, 8.71], [0.92, 5.92, 8.93], [-4.61, 11.69, 9.25], [0.92, 7.8, 11.09], [-4.61, 13.58, 11.39], [2.76, 7.51, 11.62], [2.77, 7.67, 13.28], [0.92, 5.72, 13.88], [0.92, 5.55, 15.54], [0.92, 7.72, 15.76], [-4.61, 13.65, 16.07], [0.92, 5.85, 17.89], [-4.61, 11.79, 18.2], [2.77, 6.15, 18.42], [2.77, 5.99, 20.09], [0.92, 4.04, 20.68], [0.88, 4.21, 22.34], [0.91, 5.96, 22.57], [-4.63, 11.72, 22.93], [0.99, 7.87, 24.71], [-4.6, 13.67, 25.24], [2.82, 7.59, 25.1], [3.03, 8.07, 26.89], [0.92, 7.92, 7.05], [0.92, 8.09, 8.71], [0.92, 9.82, 8.93], [2.76, 7.79, 9.25], [-2.77, 3.9, 11.09], [-0.93, 1.88, 11.39], [-0.92, 3.61, 11.62], [-0.92, 3.77, 13.28], [0.92, 9.62, 13.88], [0.92, 9.45, 15.54], [-2.77, 3.82, 15.76], [-0.92, 1.95, 16.07], [0.92, 9.75, 17.89], [2.77, 7.89, 18.2], [-0.92, 2.25, 18.42], [-0.92, 2.08, 20.09], [0.92, 7.94, 20.68], [0.94, 8.09, 22.34], [0.92, 9.84, 22.59], [2.79, 7.8, 22.97], [-2.77, 3.89, 25.03], [-0.87, 1.95, 24.96], [-0.91, 3.67, 25.25], [-0.6, 3.76, 26.96], [-1.8, 3.74, 40.95], [-0.97, 5.88, 40.55], [-2.09, 8.27, 39.88], [-2.9, 6.05, 39.41], [-0.63, 5.13, 38.4], [-1.42, 2.89, 37.86], [-2.54, 5.25, 37.19], [-1.75, 7.51, 36.61], [-1.8, 3.71, 35.7], [-1.01, 5.97, 35.12], [-2.12, 8.31, 34.43], [-2.91, 6.06, 33.85], [-0.62, 5.17, 32.96], [-1.4, 2.93, 32.33], [-2.49, 5.31, 31.67], [-1.69, 7.5, 31.21], [-1.71, 3.9, 30.14], [-0.72, 6.13, 29.63], [-2.16, 8.19, 29.13], [-2.84, 6.02, 29.09], [-4.01, 8.42, 40.95], [-3.19, 10.56, 40.55], [-4.31, 12.95, 39.88], [-5.11, 10.73, 39.41], [-2.84, 9.81, 38.4], [-3.63, 7.57, 37.86], [-4.75, 9.93, 37.19], [-3.96, 12.19, 36.61], [-4.01, 8.4, 35.7], [-3.23, 10.65, 35.12], [-4.33, 13.0, 34.43], [-5.12, 10.74, 33.85], [-2.87, 9.83, 32.94], [-3.66, 7.58, 32.37], [-4.78, 9.88, 31.7], [-3.93, 12.07, 31.16], [-4.09, 8.3, 30.2], [-3.32, 10.49, 29.61], [-3.99, 12.95, 29.07], [-5.16, 11.03, 28.44], [1.15, 5.3, 40.95], [1.98, 7.44, 40.55], [0.86, 9.83, 39.88], [0.05, 7.61, 39.41], [2.32, 6.69, 38.4], [1.53, 4.45, 37.86], [0.41, 6.81, 37.19], [1.2, 9.07, 36.61], [1.15, 5.27, 35.7], [1.94, 7.53, 35.12], [0.83, 9.88, 34.43], [0.04, 7.62, 33.85], [2.32, 6.73, 32.94], [1.51, 4.43, 32.29], [0.45, 6.76, 31.73], [1.23, 8.98, 31.19], [1.25, 5.13, 30.02], [1.81, 7.37, 29.67], [1.13, 9.86, 29.11], [-0.0, 7.99, 28.45], [-1.06, 9.99, 40.95], [-3.92, 4.32, 40.55], [-5.04, 6.71, 39.88], [-2.16, 12.29, 39.41], [0.11, 11.38, 38.4], [-0.68, 9.13, 37.86], [-1.8, 11.49, 37.19], [-4.7, 5.95, 36.61], [-1.06, 9.96, 35.7], [-3.96, 4.41, 35.12], [-5.07, 6.75, 34.43], [-2.17, 12.3, 33.85], [0.11, 11.42, 32.92], [-0.68, 9.17, 32.35], [-1.8, 11.43, 31.7], [-4.73, 5.89, 31.13], [-1.04, 9.94, 30.03], [-3.94, 4.28, 29.8], [-5.06, 6.55, 28.9], [-1.99, 11.98, 28.42], [-3.28, 14.67, 40.95], [-6.13, 9.0, 40.55], [0.12, 3.58, 39.88], [-0.69, 1.36, 39.41], [-5.79, 8.25, 38.4], [-2.89, 13.82, 37.86], [-0.33, 0.57, 37.19], [0.47, 2.83, 36.61], [-3.28, 14.64, 35.7], [-6.18, 9.09, 35.12], [0.09, 3.63, 34.43], [-0.7, 1.37, 33.85], [-5.81, 8.27, 32.97], [-2.93, 13.82, 32.34], [-0.3, 0.57, 31.69], [0.46, 2.78, 31.02], [-3.26, 14.81, 30.07], [-6.06, 9.14, 29.51], [-0.07, 3.33, 28.78], [-0.64, 0.99, 28.38]], "relaxed_positions_A": [[-2.77, 4.01, 7.05], [-2.77, 4.18, 8.71], [-2.77, 5.92, 8.93], [-0.93, 3.89, 9.25], [-2.77, 7.8, 11.09], [-0.93, 5.78, 11.39], [-0.92, 7.51, 11.62], [-0.92, 7.67, 13.28], [-2.77, 5.72, 13.88], [-2.77, 5.55, 15.54], [-2.77, 7.72, 15.76], [-0.92, 5.85, 16.07], [-2.77, 5.85, 17.89], [-0.92, 3.98, 18.2], [-0.92, 6.15, 18.42], [-0.92, 5.99, 20.09], [-2.77, 4.04, 20.68], [-2.76, 4.11, 22.34], [-2.8, 5.93, 22.6], [-0.95, 4.03, 22.98], [-2.8, 7.78, 24.99], [-0.91, 5.88, 25.19], [-0.89, 7.72, 25.1], [-0.4, 7.9, 26.91], [-2.77, 7.92, 7.05], [-2.77, 8.09, 8.71], [-2.77, 9.82, 8.93], [-0.93, 7.79, 9.25], [-2.77, 11.71, 11.09], [-0.93, 9.68, 11.39], [-0.92, 11.41, 11.62], [-0.92, 11.57, 13.28], [-2.77, 9.62, 13.88], [-2.77, 9.45, 15.54], [-2.77, 11.62, 15.76], [-0.92, 9.75, 16.07], [-2.77, 9.75, 17.89], [-0.92, 7.89, 18.2], [-0.92, 10.05, 18.42], [-0.92, 9.89, 20.09], [-2.77, 7.94, 20.68], [-2.78, 8.01, 22.34], [-2.76, 9.8, 22.58], [-0.93, 7.85, 23.05], [-2.86, 11.72, 24.65], [-0.96, 9.73, 25.1], [-0.96, 11.54, 25.13], [-1.45, 11.65, 26.94], [-2.77, 11.82, 7.05], [-2.77, 11.99, 8.71], [-2.77, 13.72, 8.93], [-0.93, 11.69, 9.25], [-6.46, 7.8, 11.09], [-4.61, 5.78, 11.39], [-4.61, 7.51, 11.62], [-4.61, 7.67, 13.28], [-2.77, 13.52, 13.88], [-2.77, 13.36, 15.54], [-6.45, 7.72, 15.76], [-4.61, 5.85, 16.07], [-2.77, 13.66, 17.89], [-0.92, 11.79, 18.2], [-4.61, 6.15, 18.42], [-4.61, 5.99, 20.09], [-2.77, 11.84, 20.68], [-2.78, 11.96, 22.35], [-2.74, 13.72, 22.56], [-0.92, 11.73, 23.07], [-6.41, 7.86, 24.66], [-4.66, 5.79, 25.1], [-4.64, 7.55, 25.34], [-4.86, 7.5, 27.06], [-6.45, 7.92, 7.05], [-6.45, 8.09, 8.71], [0.92, 2.02, 8.93], [-4.61, 7.79, 9.25], [0.92, 3.9, 11.09], [-4.61, 9.68, 11.39], [-4.61, 11.41, 11.62], [-4.61, 11.57, 13.28], [-6.45, 9.62, 13.88], [-6.45, 9.45, 15.54], [0.92, 3.82, 15.76], [-4.61, 9.75, 16.07], [0.92, 1.95, 17.89], [-4.61, 7.89, 18.2], [-4.61, 10.05, 18.42], [-4.61, 9.89, 20.09], [-6.45, 7.94, 20.68], [-6.4, 8.1, 22.35], [0.94, 2.07, 22.54], [-4.59, 7.86, 22.98], [0.95, 4.0, 24.62], [-4.65, 9.78, 25.27], [-4.65, 11.53, 25.12], [-4.86, 11.73, 26.97], [0.92, 4.01, 7.05], [0.92, 4.18, 8.71], [0.92, 5.92, 8.93], [-4.61, 11.69, 9.25], [0.92, 7.8, 11.09], [-4.61, 13.58, 11.39], [2.76, 7.51, 11.62], [2.77, 7.67, 13.28], [0.92, 5.72, 13.88], [0.92, 5.55, 15.54], [0.92, 7.72, 15.76], [-4.61, 13.65, 16.07], [0.92, 5.85, 17.89], [-4.61, 11.79, 18.2], [2.77, 6.15, 18.42], [2.77, 5.99, 20.09], [0.92, 4.04, 20.68], [0.88, 4.19, 22.34], [0.94, 5.99, 22.54], [-4.62, 11.77, 22.97], [1.0, 7.87, 24.64], [-4.58, 13.78, 25.25], [2.81, 7.75, 25.11], [2.98, 8.12, 26.94], [0.92, 7.92, 7.05], [0.92, 8.09, 8.71], [0.92, 9.82, 8.93], [2.76, 7.79, 9.25], [-2.77, 3.9, 11.09], [-0.93, 1.88, 11.39], [-0.92, 3.61, 11.62], [-0.92, 3.77, 13.28], [0.92, 9.62, 13.88], [0.92, 9.45, 15.54], [-2.77, 3.82, 15.76], [-0.92, 1.95, 16.07], [0.92, 9.75, 17.89], [2.77, 7.89, 18.2], [-0.92, 2.25, 18.42], [-0.92, 2.08, 20.09], [0.92, 7.94, 20.68], [0.94, 8.04, 22.34], [0.92, 9.87, 22.57], [2.82, 7.88, 22.98], [-2.79, 3.9, 25.03], [-0.88, 2.03, 25.03], [-0.89, 3.83, 25.28], [-0.57, 3.85, 26.99], [-1.84, 3.78, 40.98], [-1.01, 5.91, 40.59], [-2.13, 8.3, 39.92], [-2.94, 6.08, 39.45], [-0.67, 5.17, 38.44], [-1.46, 2.93, 37.9], [-2.58, 5.29, 37.23], [-1.79, 7.54, 36.64], [-1.84, 3.75, 35.73], [-1.05, 6.01, 35.15], [-2.16, 8.35, 34.46], [-2.95, 6.09, 33.89], [-0.66, 5.19, 32.98], [-1.44, 2.96, 32.35], [-2.52, 5.37, 31.69], [-1.75, 7.55, 31.24], [-1.7, 4.01, 30.12], [-0.75, 6.21, 29.65], [-2.17, 8.26, 29.17], [-2.86, 6.09, 29.02], [-4.05, 8.46, 40.98], [-3.23, 10.59, 40.59], [-4.35, 12.98, 39.92], [-5.15, 10.76, 39.45], [-2.88, 9.85, 38.44], [-3.67, 7.61, 37.9], [-4.79, 9.97, 37.23], [-4.0, 12.22, 36.64], [-4.05, 8.43, 35.73], [-3.27, 10.69, 35.15], [-4.37, 13.03, 34.46], [-5.16, 10.77, 33.89], [-2.9, 9.87, 32.97], [-3.72, 7.61, 32.4], [-4.81, 9.91, 31.72], [-3.96, 12.08, 31.16], [-4.13, 8.3, 30.2], [-3.38, 10.5, 29.62], [-4.02, 12.98, 29.09], [-5.19, 11.05, 28.44], [1.11, 5.34, 40.98], [1.94, 7.47, 40.59], [0.81, 9.86, 39.92], [0.01, 7.64, 39.45], [2.28, 6.73, 38.44], [1.49, 4.49, 37.9], [0.37, 6.85, 37.23], [1.16, 9.1, 36.64], [1.11, 5.31, 35.73], [1.9, 7.57, 35.15], [0.79, 9.91, 34.46], [0.0, 7.65, 33.89], [2.28, 6.77, 32.98], [1.49, 4.47, 32.32], [0.41, 6.8, 31.76], [1.19, 9.01, 31.23], [1.21, 5.19, 30.05], [1.75, 7.42, 29.69], [1.14, 9.92, 29.17], [-0.04, 8.05, 28.48], [-1.1, 10.02, 40.98], [-3.96, 4.35, 40.59], [-5.08, 6.74, 39.92], [-2.2, 12.32, 39.45], [0.07, 11.41, 38.44], [-0.72, 9.17, 37.9], [-1.84, 11.53, 37.23], [-4.74, 5.98, 36.64], [-1.1, 9.99, 35.73], [-4.0, 4.45, 35.15], [-5.11, 6.79, 34.46], [-2.21, 12.33, 33.89], [0.08, 11.47, 32.95], [-0.71, 9.21, 32.39], [-1.83, 11.48, 31.72], [-4.78, 5.93, 31.13], [-1.06, 10.03, 30.03], [-3.94, 4.34, 29.8], [-5.13, 6.56, 28.89], [-2.01, 12.0, 28.45], [-3.32, 14.7, 40.98], [-6.18, 9.03, 40.59], [0.08, 3.62, 39.92], [-0.73, 1.4, 39.45], [-5.83, 8.29, 38.44], [-2.94, 13.85, 37.9], [-0.37, 0.6, 37.23], [0.43, 2.86, 36.64], [-3.32, 14.67, 35.73], [-6.22, 9.13, 35.15], [0.05, 3.67, 34.46], [-0.74, 1.41, 33.89], [-5.86, 8.3, 32.99], [-2.97, 13.84, 32.35], [-0.34, 0.59, 31.71], [0.43, 2.82, 31.05], [-3.31, 14.89, 30.03], [-6.06, 9.21, 29.52], [-0.07, 3.35, 28.8], [-0.64, 1.03, 28.41]], "largest_force_eV_per_A": 0.082}, "notes_on_the_results": {"warnings": ["The Fermi level has reached r²SCAN's own conduction band, whose carriers hold it back, so the barriers are less sure. The edges are read just behind the relaxed atoms."]}, "run_times": ["structure search with the learned potential PET-MAD and D3 (244 atoms): 473 s on 16 vCPUs (Intel Xeon).", "r²SCAN+rVV10 potentials and edges of a bulk crystal in our DFT code (16 atoms): 6 s on 16 vCPUs (AMD EPYC).", "HSE06 band edges of a bulk crystal in our DFT code (16 atoms): 13 s on 16 vCPUs (Intel Xeon).", "r²SCAN+rVV10 relaxation of a slab in our DFT code, 3 runs (100 to 244 atoms): 178 to 2,265 s each on 16 vCPUs (Intel Xeon).", "r²SCAN+rVV10 single point of a slab in our DFT code (244 atoms): 319 s on 60 vCPUs (AMD EPYC).", "r²SCAN+rVV10 single point of a slab in our DFT code, 2 runs (100 to 144 atoms): 145 to 250 s each on 16 vCPUs (Intel Xeon)."]}